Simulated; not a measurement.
{"series": "Selective deposition: each precursor on a layer of Hthd [2,2,6,6-tetramethyl-3,5-heptanedione (enol)] on amorphous Al₂O₃ with 7.2 OH per nm²", "what_changes": "the precursor", "about": "These values are gathered from the members' own records, and the series may have further members that aren't given here. A pair of members is compared in the methods that have both. The methods disagree on it if two put it in opposite orders, each by more than any stated margin, and it's otherwise too close to tell if one is within that margin. Signs are counted likewise. A percentage is null where the mean size is within the margin. Agreement between methods doesn't show that they're right.", "quantities": [{"quantity": "the whole precursor's adsorption energy on the full layer, in eV", "methods_and_checks": ["Plane-wave PAW DFT on slabs in the DFT code. Learned potentials proposed the structures, r²SCAN+rVV10 converged them, and any other method is a single point on those. Energies have no zero-point terms. Each member has the fastest of its searched reactions, by transition-state theory at 250 °C and 10 Pa, so the sort can change along the series. A product can fall back until its by-product leaves, or until a further step uses it up, which is assumed to take a second. An H atom that splits off an arriving molecule on a metal is assumed not to return. The layer is one packing in a small periodic cell, on an ideal slab, and a missing molecule repeats in every cell. A real layer has a range of gaps, and boundaries and dirt, and can spread aside to make room. A co-reactant can also change it, as by hydrolysing a silane's remaining ligands. So these numbers don't say whether a real film grows. No barrier in a layer has been checked against a measurement. Forty cases on layers were searched again, from another seed and with twice the effort. In r²SCAN+rVV10, 76 bound states moved by 0.06 eV on average (5% of the binding), and three were lower by 0.2 to 0.9 eV. 126 reactions' tops moved by 0.15 eV (13% of their mean distance from the gas's level): 12 were lower by 0.2 to 1.3 eV, and 14 higher by 0.2 to 1.0. So the fastest rate at 250 °C moved over a hundredfold on 17 of 75 faces. Both searches share their potentials and their rules for sites, and can miss the same path. These are calculated steps on ideal slabs, and no forecast of whether or where a film grows, even where the methods agree. A rule that we built on such steps called 22 of 50 published cases of selective deposition rightly (44%), where always saying “no selectivity” gets 25."], "members": [{"member": "Mo(CO)₆ [hexacarbonylmolybdenum]", "r²SCAN+rVV10": -0.4, "rev-vdW-DF2": -0.33, "optB88-vdW": -0.54, "HSE06-D3(BJ)": -0.43, "ωB97M-V": -0.47}, {"member": "MoO₂Cl₂ [dichlorodioxomolybdenum]", "r²SCAN+rVV10": -0.38, "rev-vdW-DF2": -0.28, "optB88-vdW": -0.46, "HSE06-D3(BJ)": -0.44}], "agreement": {"margin": 0.1, "all methods": {"on_each_member's_sign": {"agree": 2, "disagree": 0}, "on_each_pair's_order": {"agree": 0, "disagree": 0, "too_close_to_tell": 1}}, "rev-vdW-DF2 against r²SCAN+rVV10": {"on_each_member's_sign": {"agree": 2, "disagree": 0}, "on_each_pair's_order": {"agree": 0, "disagree": 0, "too_close_to_tell": 1}, "mean_difference": 0.085, "mean_absolute_difference_as_percent_of_the_mean_size": 21.8, "mean_absolute_difference_in_changes_between_members_as_percent_of_their_mean_size": null}, "optB88-vdW against r²SCAN+rVV10": {"on_each_member's_sign": {"agree": 2, "disagree": 0}, "on_each_pair's_order": {"agree": 0, "disagree": 0, "too_close_to_tell": 1}, "mean_difference": -0.11, "mean_absolute_difference_as_percent_of_the_mean_size": 28.2, "mean_absolute_difference_in_changes_between_members_as_percent_of_their_mean_size": null}, "HSE06-D3(BJ) against r²SCAN+rVV10": {"on_each_member's_sign": {"agree": 2, "disagree": 0}, "on_each_pair's_order": {"agree": 0, "disagree": 0, "too_close_to_tell": 1}, "mean_difference": -0.045, "mean_absolute_difference_as_percent_of_the_mean_size": 11.5, "mean_absolute_difference_in_changes_between_members_as_percent_of_their_mean_size": null}}}, {"quantity": "the energy of the fastest reaction's top on the full layer, from the reactants, in eV", "methods_and_checks": ["Plane-wave PAW DFT on slabs in the DFT code. Learned potentials proposed the structures, r²SCAN+rVV10 converged them, and any other method is a single point on those. Energies have no zero-point terms. Each member has the fastest of its searched reactions, by transition-state theory at 250 °C and 10 Pa, so the sort can change along the series. A product can fall back until its by-product leaves, or until a further step uses it up, which is assumed to take a second. An H atom that splits off an arriving molecule on a metal is assumed not to return. The layer is one packing in a small periodic cell, on an ideal slab, and a missing molecule repeats in every cell. A real layer has a range of gaps, and boundaries and dirt, and can spread aside to make room. A co-reactant can also change it, as by hydrolysing a silane's remaining ligands. So these numbers don't say whether a real film grows. No barrier in a layer has been checked against a measurement. Forty cases on layers were searched again, from another seed and with twice the effort. In r²SCAN+rVV10, 76 bound states moved by 0.06 eV on average (5% of the binding), and three were lower by 0.2 to 0.9 eV. 126 reactions' tops moved by 0.15 eV (13% of their mean distance from the gas's level): 12 were lower by 0.2 to 1.3 eV, and 14 higher by 0.2 to 1.0. So the fastest rate at 250 °C moved over a hundredfold on 17 of 75 faces. Both searches share their potentials and their rules for sites, and can miss the same path. These are calculated steps on ideal slabs, and no forecast of whether or where a film grows, even where the methods agree. A rule that we built on such steps called 22 of 50 published cases of selective deposition rightly (44%), where always saying “no selectivity” gets 25."], "members": [{"member": "Mo(CO)₆ [hexacarbonylmolybdenum]", "note": "[C₁₁H₁₉O₂]* + Mo(CO)₆ → [C₁₁H₁₉O₂]Mo(CO)₅* + CO, where the inhibitor's group is in square brackets.", "r²SCAN+rVV10": 1.53, "rev-vdW-DF2": 1.59, "optB88-vdW": 1.34, "HSE06-D3(BJ)": 1.56, "ωB97M-V": 1.43}, {"member": "MoO₂Cl₂ [dichlorodioxomolybdenum]", "note": "O–H* + MoO₂Cl₂ → O–MoO₂Cl* + HCl.", "r²SCAN+rVV10": 0.73, "rev-vdW-DF2": 1.08, "optB88-vdW": 0.84, "HSE06-D3(BJ)": 0.92}], "agreement": {"margin": 0.1, "all methods": {"on_each_member's_sign": {"agree": 2, "disagree": 0}, "on_each_pair's_order": {"agree": 1, "disagree": 0}}, "rev-vdW-DF2 against r²SCAN+rVV10": {"on_each_member's_sign": {"agree": 2, "disagree": 0}, "on_each_pair's_order": {"agree": 1, "disagree": 0}, "mean_difference": 0.205, "mean_absolute_difference_as_percent_of_the_mean_size": 18.1, "mean_absolute_difference_in_changes_between_members_as_percent_of_their_mean_size": 36.2}, "optB88-vdW against r²SCAN+rVV10": {"on_each_member's_sign": {"agree": 2, "disagree": 0}, "on_each_pair's_order": {"agree": 1, "disagree": 0}, "mean_difference": -0.04, "mean_absolute_difference_as_percent_of_the_mean_size": 13.3, "mean_absolute_difference_in_changes_between_members_as_percent_of_their_mean_size": 37.5}, "HSE06-D3(BJ) against r²SCAN+rVV10": {"on_each_member's_sign": {"agree": 2, "disagree": 0}, "on_each_pair's_order": {"agree": 1, "disagree": 0}, "mean_difference": 0.11, "mean_absolute_difference_as_percent_of_the_mean_size": 9.7, "mean_absolute_difference_in_changes_between_members_as_percent_of_their_mean_size": 20.0}}}, {"quantity": "the whole precursor's adsorption energy on the layer with one molecule missing, in eV", "methods_and_checks": ["Plane-wave PAW DFT on slabs in the DFT code. Learned potentials proposed the structures, r²SCAN+rVV10 converged them, and any other method is a single point on those. Energies have no zero-point terms. Each member has the fastest of its searched reactions, by transition-state theory at 250 °C and 10 Pa, so the sort can change along the series. A product can fall back until its by-product leaves, or until a further step uses it up, which is assumed to take a second. An H atom that splits off an arriving molecule on a metal is assumed not to return. The layer is one packing in a small periodic cell, on an ideal slab, and a missing molecule repeats in every cell. A real layer has a range of gaps, and boundaries and dirt, and can spread aside to make room. A co-reactant can also change it, as by hydrolysing a silane's remaining ligands. So these numbers don't say whether a real film grows. No barrier in a layer has been checked against a measurement. Forty cases on layers were searched again, from another seed and with twice the effort. In r²SCAN+rVV10, 76 bound states moved by 0.06 eV on average (5% of the binding), and three were lower by 0.2 to 0.9 eV. 126 reactions' tops moved by 0.15 eV (13% of their mean distance from the gas's level): 12 were lower by 0.2 to 1.3 eV, and 14 higher by 0.2 to 1.0. So the fastest rate at 250 °C moved over a hundredfold on 17 of 75 faces. Both searches share their potentials and their rules for sites, and can miss the same path. These are calculated steps on ideal slabs, and no forecast of whether or where a film grows, even where the methods agree. A rule that we built on such steps called 22 of 50 published cases of selective deposition rightly (44%), where always saying “no selectivity” gets 25."], "members": [{"member": "Mo(CO)₆ [hexacarbonylmolybdenum]", "r²SCAN+rVV10": -0.75, "rev-vdW-DF2": -0.56, "optB88-vdW": -0.89, "HSE06-D3(BJ)": -0.78, "ωB97M-V": -0.8}, {"member": "MoO₂Cl₂ [dichlorodioxomolybdenum]", "r²SCAN+rVV10": -1.66, "rev-vdW-DF2": -1.46, "optB88-vdW": -1.71, "HSE06-D3(BJ)": -1.8}], "agreement": {"margin": 0.1, "all methods": {"on_each_member's_sign": {"agree": 2, "disagree": 0}, "on_each_pair's_order": {"agree": 1, "disagree": 0}}, "rev-vdW-DF2 against r²SCAN+rVV10": {"on_each_member's_sign": {"agree": 2, "disagree": 0}, "on_each_pair's_order": {"agree": 1, "disagree": 0}, "mean_difference": 0.195, "mean_absolute_difference_as_percent_of_the_mean_size": 16.2, "mean_absolute_difference_in_changes_between_members_as_percent_of_their_mean_size": 1.1}, "optB88-vdW against r²SCAN+rVV10": {"on_each_member's_sign": {"agree": 2, "disagree": 0}, "on_each_pair's_order": {"agree": 1, "disagree": 0}, "mean_difference": -0.095, "mean_absolute_difference_as_percent_of_the_mean_size": 7.9, "mean_absolute_difference_in_changes_between_members_as_percent_of_their_mean_size": 9.9}, "HSE06-D3(BJ) against r²SCAN+rVV10": {"on_each_member's_sign": {"agree": 2, "disagree": 0}, "on_each_pair's_order": {"agree": 1, "disagree": 0}, "mean_difference": -0.085, "mean_absolute_difference_as_percent_of_the_mean_size": 7.1, "mean_absolute_difference_in_changes_between_members_as_percent_of_their_mean_size": 12.1}}}, {"quantity": "the energy of the fastest reaction's top on the layer with one molecule missing, from the reactants, in eV", "methods_and_checks": ["Plane-wave PAW DFT on slabs in the DFT code. Learned potentials proposed the structures, r²SCAN+rVV10 converged them, and any other method is a single point on those. Energies have no zero-point terms. Each member has the fastest of its searched reactions, by transition-state theory at 250 °C and 10 Pa, so the sort can change along the series. A product can fall back until its by-product leaves, or until a further step uses it up, which is assumed to take a second. An H atom that splits off an arriving molecule on a metal is assumed not to return. The layer is one packing in a small periodic cell, on an ideal slab, and a missing molecule repeats in every cell. A real layer has a range of gaps, and boundaries and dirt, and can spread aside to make room. A co-reactant can also change it, as by hydrolysing a silane's remaining ligands. So these numbers don't say whether a real film grows. No barrier in a layer has been checked against a measurement. Forty cases on layers were searched again, from another seed and with twice the effort. In r²SCAN+rVV10, 76 bound states moved by 0.06 eV on average (5% of the binding), and three were lower by 0.2 to 0.9 eV. 126 reactions' tops moved by 0.15 eV (13% of their mean distance from the gas's level): 12 were lower by 0.2 to 1.3 eV, and 14 higher by 0.2 to 1.0. So the fastest rate at 250 °C moved over a hundredfold on 17 of 75 faces. Both searches share their potentials and their rules for sites, and can miss the same path. These are calculated steps on ideal slabs, and no forecast of whether or where a film grows, even where the methods agree. A rule that we built on such steps called 22 of 50 published cases of selective deposition rightly (44%), where always saying “no selectivity” gets 25."], "members": [{"member": "Mo(CO)₆ [hexacarbonylmolybdenum]", "note": "Mo(CO)₆ → Mo(CO)₅* + CO.", "r²SCAN+rVV10": 0.4, "rev-vdW-DF2": 0.59, "optB88-vdW": 0.19, "HSE06-D3(BJ)": 0.45, "ωB97M-V": 0.43}, {"member": "MoO₂Cl₂ [dichlorodioxomolybdenum]", "note": "O–H* + MoO₂Cl₂ → O–MoO₂Cl* + HCl.", "r²SCAN+rVV10": -0.99, "rev-vdW-DF2": -0.8, "optB88-vdW": -1.04, "HSE06-D3(BJ)": -1.06}], "agreement": {"margin": 0.1, "all methods": {"on_each_member's_sign": {"agree": 2, "disagree": 0}, "on_each_pair's_order": {"agree": 1, "disagree": 0}}, "rev-vdW-DF2 against r²SCAN+rVV10": {"on_each_member's_sign": {"agree": 2, "disagree": 0}, "on_each_pair's_order": {"agree": 1, "disagree": 0}, "mean_difference": 0.19, "mean_absolute_difference_as_percent_of_the_mean_size": 27.3, "mean_absolute_difference_in_changes_between_members_as_percent_of_their_mean_size": 0.0}, "optB88-vdW against r²SCAN+rVV10": {"on_each_member's_sign": {"agree": 2, "disagree": 0}, "on_each_pair's_order": {"agree": 1, "disagree": 0}, "mean_difference": -0.13, "mean_absolute_difference_as_percent_of_the_mean_size": 18.7, "mean_absolute_difference_in_changes_between_members_as_percent_of_their_mean_size": 11.5}, "HSE06-D3(BJ) against r²SCAN+rVV10": {"on_each_member's_sign": {"agree": 2, "disagree": 0}, "on_each_pair's_order": {"agree": 1, "disagree": 0}, "mean_difference": -0.01, "mean_absolute_difference_as_percent_of_the_mean_size": 8.6, "mean_absolute_difference_in_changes_between_members_as_percent_of_their_mean_size": 8.6}}}]}